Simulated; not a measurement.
{"formula": "MgHf5Ru6", "space_group": "Immm", "property": "Bader charges", "method": {"name": "r²SCAN, with Bader's analysis of the density", "program": "our DFT code", "known_error": "In our tests on over 100 crystals, our DFT code's and VASP's mean charges of an element differed by 0.01 e in the median, and by about 0.3 e at most, in perchlorates, where our DFT code's match a calculation with all the electrons."}, "notes": ["Sites are numbered by element in the order of the structure's list, and are given only where an element's atoms differ by 0.05 e or more.", "A Bader charge is not an oxidation state: in a salt it's usually smaller, and in an alloy it also counts how the atoms share the space.", "Our own script averages the atoms' charges, and gives any maximum of the density on a bond between two like atoms of a non-metal or metalloid to those atoms.", "Electrons between the atoms, as in an electride, count as an atom's unless the density has a maximum there.", "The values leave out spin–orbit coupling."], "structure": {"cell": {"a": 4.536, "b": 6.425, "c": 13.574}, "sites": [["Mg", "2a", 0, 0, 0], ["Hf", "2d", 0.5, 0, 0.5], ["Hf", "4i", 0, 0, 0.3321], ["Hf", "4j", 0.5, 0, 0.1601], ["Ru", "4h", 0, 0.2435, 0.5], ["Ru", "8l", 0, 0.2527, 0.1685]], "relaxed_in": "r²SCAN", "starting_structure": "a guess, made by putting other elements into another crystal's structure, and relaxing or resizing it with learned potentials"}, "values": {"mean_charges_e": {"Mg": 1.59, "Hf": 1.55, "Ru": -1.56}, "charges_of_unlike_sites_e": {"Ru1": -1.61, "Ru2": -1.53}, "mean_basin_volumes_Å3": {"Mg": 5.2, "Hf": 12.8, "Ru": 21.4}}, "ground_state": {"method": "r²SCAN", "program": "our DFT code", "energy_above_hull_meV_per_atom": 0, "magnetic_order": "none"}, "run_times": {"this_property": ["Our DFT code, r²SCAN single point with Bader charges (12 atoms, 480 k-points): 24 s on 16 vCPUs (AMD EPYC)."]}}